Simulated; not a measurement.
{"formula": "SrMg2Sn2", "space_group": "P4/nmm", "property": "orbital make-up of the electronic states", "method": {"name": "r²SCAN, with Löwdin's projections of the states", "program": "our DFT code", "known_error": "In our tests on 61 crystals, our DFT code and VASP agreed within 0.05 eV on a centre and 1 point on a share nine times in ten, but another choice of orbitals often changes a share by 10 to 60% of itself, and typically moves a centre by 0.1 eV, or by 0.3 for an early metal's d and 0.7 for a metal's p."}, "notes": ["Our DFT code projects the states on free atoms' orbitals, made orthogonal by Löwdin's method, and our own script averages over energy, so counts and shares are approximate.", "A shell's centre is the mean energy of the middle 80% of its filled states, over all its element's atoms, and its marks are the means around their 10% and 90% points. Its count includes its share of the bonds, so a formally empty shell has one too.", "Energies are from the Fermi level, and states are counted down to −17 eV. A shell may have gaps between its marks, so its centre is a mean and needn't be a level. Weight in a distant band can pull a mark far out, and the centre too.", "Densities of states are of both spins, and are converged to about 5%, except beside narrow peaks and in dips. Those at the Fermi level are averaged over about 0.1 eV, so beside a steep edge they take in its tail.", "The rest of the states lies in shells that aren't named, such as most elements' outer s, or in no orbital, as between the atoms. Most metals' empty p shells aren't projected on, so their neighbours' counts and shares take in part of that weight.", "The empty d shell of Sr is projected on for the shares, and not for the counts.", "The d shell of Sr is wide enough to take in part of the neighbours' states, so its weight at the Fermi level can be too high.", "These states are calculated without spin–orbit coupling, which would split Sn 5p."], "structure": {"origin_choice": 2, "cell": {"a": 4.797, "c": 24.381}, "sites": [["Sr", "2c", 0.25, 0.25, 0.1292], ["Sr", "2c", 0.25, 0.25, 0.6186], ["Mg", "2a", 0.75, 0.25, 0], ["Mg", "2c", 0.25, 0.25, 0.4336], ["Mg", "4f", 0.75, 0.25, 0.2533], ["Sn", "2b", 0.75, 0.25, 0.5], ["Sn", "2c", 0.25, 0.25, 0.3205], ["Sn", "2c", 0.25, 0.25, 0.8154], ["Sn", "2c", 0.25, 0.25, 0.9327]], "relaxed_in": "r²SCAN", "starting_structure": "a guess, made by putting other elements into another crystal's structure, and relaxing or resizing it with learned potentials"}, "values": {"filled_shells": {"Sn 5s": {"electrons_per_atom": 1.7, "centre_eV": -7.63, "lower_mark_eV": -9.1, "upper_mark_eV": -3.9}, "Sn 5p": {"electrons_per_atom": 4.0, "centre_eV": -2.39, "lower_mark_eV": -4.7, "upper_mark_eV": -0.8}}, "states_at_the_fermi_level_per_eV_per_atom": 0.18, "mean_states_per_eV_per_atom_in_ranges_from_the_fermi_level": {"−1.5 to 0 eV": 0.34, "−0.3 to 0 eV": 0.17, "0 to 0.3 eV": 0.22, "0 to 1.5 eV": 0.32}, "shares_at_the_fermi_level_percent": {"Sn 5p": 61, "Sr 4d": 16, "Sn 5s": 7, "the rest": 16}, "states_at_the_fermi_level_per_eV_per_atom_of_its_element": {"Sr 4d": 0.14, "Sn 5s": 0.034, "Sn 5p": 0.28}}, "ground_state": {"method": "r²SCAN", "program": "our DFT code", "energy_above_hull_meV_per_atom": 0, "magnetic_order": "none"}, "notes_on_the_results": {"notes": ["Within 1.5 eV of the Fermi level the density of states, per eV and atom and averaged over about 0.1 eV, is highest (0.59) at the lower end of that range. Within 1.5 eV of the Fermi level it is lowest (0.16) at −0.15 eV."]}, "run_times": {"this_property": ["Our DFT code, r²SCAN single point with density of states, 2 runs (20 atoms, 192 k-points, 588-point k-mesh for the density of states): 32 to 51 s each on 16 vCPUs (AMD EPYC).", "Of these, the runs added for the analysis of the shells (methods run: r²SCAN) used 14 vCPU-minutes.", "Of these, the runs added for the analysis of the Fermi level (methods run: r²SCAN) used 8.5 vCPU-minutes.", "A calculation may also rest on runs that weren't added for it."]}}